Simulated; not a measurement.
{"series": "Adsorption of NHx on α-quartz SiO₂(0001) with 9.7 F per nm²", "what_changes": "the number of H", "about": "These values are gathered from the members' own records, and the series may have further members that aren't given here. A pair of members is compared in the methods that have both. The methods disagree on it if two put it in opposite orders, each by more than any stated margin, and it's otherwise too close to tell if one is within that margin. Signs are counted likewise. A percentage is null where the mean size is within the margin. Agreement between methods doesn't show that they're right.", "quantities": [{"quantity": "adsorption energy, in eV", "methods_and_checks": ["Plane-wave PAW DFT, with one adsorbate in a periodic slab's cell. A learned potential proposed the poses, r²SCAN+rVV10 relaxed the best, and the other functionals took its lowest structure, which they relaxed again on metals and left as it was elsewhere, so another form may be lower in them. Each value is for the lowest structure found in which the adsorbate stays whole, counted from the clean slab and the free adsorbate, and is negative for binding. A member that reacted in every start, or in effect in its lowest structure, is missing. Reactions weren't searched for and no barrier was calculated, so a member with no remark on a lower product may be only metastable too. Members can also differ in their cell, as each one's coverage shows, and unlike surfaces in their slab's thickness and in how fully they're ended."], "members": [{"member": "N", "note": "0.7 per nm²; no bond to the surface; the search also met a lower product of a reaction, at -0.56 eV in r²SCAN+rVV10; its class is unchecked against measurements", "r²SCAN+rVV10": -0.09, "rev-vdW-DF2": -0.07, "RPBE-D3": -0.06, "HSE06-D3": -0.06, "ωB97M-V": -0.07}, {"member": "NH2", "note": "0.7 per nm²; N bonded to the surface's Si at 2.00 Å, hydrogen-bonded; its class is unchecked against measurements", "r²SCAN+rVV10": -0.46, "rev-vdW-DF2": -0.43, "RPBE-D3": -0.27, "HSE06-D3": -0.37, "ωB97M-V": -0.37}, {"member": "NH3", "note": "0.7 per nm²; N bonded to the surface's Si at 2.04 Å, hydrogen-bonded; its class is unchecked against measurements", "r²SCAN+rVV10": -0.67, "rev-vdW-DF2": -0.6, "RPBE-D3": -0.48, "HSE06-D3": -0.62, "ωB97M-V": -0.63}], "agreement": {"margin": 0.05, "all methods": {"on_each_member's_sign": {"agree": 3, "disagree": 0}, "on_each_pair's_order": {"agree": 3, "disagree": 0}}, "rev-vdW-DF2 against r²SCAN+rVV10": {"on_each_member's_sign": {"agree": 3, "disagree": 0}, "on_each_pair's_order": {"agree": 3, "disagree": 0}, "mean_difference": 0.04, "mean_absolute_difference_as_percent_of_the_mean_size": 9.8, "mean_absolute_difference_in_changes_between_members_as_percent_of_their_mean_size": 8.6}, "RPBE-D3 against r²SCAN+rVV10": {"on_each_member's_sign": {"agree": 3, "disagree": 0}, "on_each_pair's_order": {"agree": 3, "disagree": 0}, "mean_difference": 0.137, "mean_absolute_difference_as_percent_of_the_mean_size": 33.6, "mean_absolute_difference_in_changes_between_members_as_percent_of_their_mean_size": 27.6}, "HSE06-D3 against r²SCAN+rVV10": {"on_each_member's_sign": {"agree": 3, "disagree": 0}, "on_each_pair's_order": {"agree": 3, "disagree": 0}, "mean_difference": 0.0567, "mean_absolute_difference_as_percent_of_the_mean_size": 13.9, "mean_absolute_difference_in_changes_between_members_as_percent_of_their_mean_size": 10.3}, "ωB97M-V against r²SCAN+rVV10": {"on_each_member's_sign": {"agree": 3, "disagree": 0}, "on_each_pair's_order": {"agree": 3, "disagree": 0}, "mean_difference": 0.05, "mean_absolute_difference_as_percent_of_the_mean_size": 12.3, "mean_absolute_difference_in_changes_between_members_as_percent_of_their_mean_size": 12.1}}}]}